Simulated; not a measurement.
{"series": "Adsorption of the disubstituted silanes, SiH2X2, on bare AlN(10-10)", "what_changes": "the group X", "about": "These values are gathered from the members' own records, and the series may have further members that aren't given here. A pair of members is compared in the methods that have both. The methods disagree on it if two put it in opposite orders, each by more than any stated margin, and it's otherwise too close to tell if one is within that margin. Signs are counted likewise. A percentage is null where the mean size is within the margin. Agreement between methods doesn't show that they're right.", "quantities": [{"quantity": "adsorption energy, in eV", "methods_and_checks": ["Plane-wave PAW DFT, with one adsorbate in a periodic slab's cell. A learned potential proposed the poses, r²SCAN+rVV10 relaxed the best, and the other functionals took its lowest structure, which they relaxed again on metals and left as it was elsewhere, so another form may be lower in them. Each value is for the lowest structure found in which the adsorbate stays whole, counted from the clean slab and the free adsorbate, and is negative for binding. A member that reacted in every start, or in effect in its lowest structure, is missing. Reactions weren't searched for and no barrier was calculated, so a member with no remark on a lower product may be only metastable too. Members can also differ in their cell, as each one's coverage shows, and unlike surfaces in their slab's thickness and in how fully they're ended."], "members": [{"member": "SiH2Cl2", "note": "1.1 per nm²; Si bonded to the surface's N at 1.72 Å, with 1 Si–Cl bond much stretched; the search also met a lower product of a reaction, at -3.96 eV in r²SCAN+rVV10; its class is unchecked against measurements; its own record has a doubt", "r²SCAN+rVV10": -3.23, "rev-vdW-DF2": -2.94, "RPBE-D3": -2.94, "HSE06-D3": -3.51, "ωB97M-V": -3.24}, {"member": "SiH2I2", "note": "1.1 per nm²; Si bonded to the surface's N at 1.73 Å; the search also met a lower product of a reaction, at -3.90 eV in r²SCAN+rVV10; its class is unchecked against measurements", "r²SCAN+rVV10": -3.29, "rev-vdW-DF2": -2.99, "RPBE-D3": -3.09, "HSE06-D3": -3.77, "ωB97M-V": -3.33}, {"member": "SiH2(NEt2)2", "note": "0.6 per nm²; Si bonded to the surface's N at 1.75 Å, with 1 Si–N bond much stretched; its class is unchecked against measurements; its own record has a doubt", "r²SCAN+rVV10": -4.53, "rev-vdW-DF2": -4.11, "RPBE-D3": -4.18, "HSE06-D3": -4.94, "ωB97M-V": -4.74}, {"member": "SiH2(NHtBu)2", "note": "0.6 per nm²; Si bonded to the surface's N at 1.75 Å, with 1 Si–N bond much stretched; its class is unchecked against measurements; its own record has a doubt", "r²SCAN+rVV10": -4.54, "rev-vdW-DF2": -4.16, "RPBE-D3": -4.24, "HSE06-D3": -4.99, "ωB97M-V": -4.7}], "agreement": {"margin": 0.05, "all methods": {"on_each_member's_sign": {"agree": 4, "disagree": 0}, "on_each_pair's_order": {"agree": 4, "disagree": 0, "too_close_to_tell": 2}}, "rev-vdW-DF2 against r²SCAN+rVV10": {"on_each_member's_sign": {"agree": 4, "disagree": 0}, "on_each_pair's_order": {"agree": 4, "disagree": 0, "too_close_to_tell": 2}, "mean_difference": 0.347, "mean_absolute_difference_as_percent_of_the_mean_size": 8.9, "mean_absolute_difference_in_changes_between_members_as_percent_of_their_mean_size": 9.1}, "RPBE-D3 against r²SCAN+rVV10": {"on_each_member's_sign": {"agree": 4, "disagree": 0}, "on_each_pair's_order": {"agree": 5, "disagree": 0, "too_close_to_tell": 1}, "mean_difference": 0.285, "mean_absolute_difference_as_percent_of_the_mean_size": 7.3, "mean_absolute_difference_in_changes_between_members_as_percent_of_their_mean_size": 8.9}, "HSE06-D3 against r²SCAN+rVV10": {"on_each_member's_sign": {"agree": 4, "disagree": 0}, "on_each_pair's_order": {"agree": 5, "disagree": 0, "too_close_to_tell": 1}, "mean_difference": -0.405, "mean_absolute_difference_as_percent_of_the_mean_size": 10.4, "mean_absolute_difference_in_changes_between_members_as_percent_of_their_mean_size": 12.4}, "ωB97M-V against r²SCAN+rVV10": {"on_each_member's_sign": {"agree": 4, "disagree": 0}, "on_each_pair's_order": {"agree": 5, "disagree": 0, "too_close_to_tell": 1}, "mean_difference": -0.105, "mean_absolute_difference_as_percent_of_the_mean_size": 2.7, "mean_absolute_difference_in_changes_between_members_as_percent_of_their_mean_size": 13.9}}}]}